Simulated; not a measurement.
{"film": "amorphous InGaZnO₄ of low density (4.75 g/cm³)", "defect": "an oxygen vacancy", "series": "Oxygen vacancies in amorphous InGaZnO₄ of low density (4.75 g/cm³), from site to site", "method": "Plane-wave PAW DFT in our DFT code, at the one k-point (¼, ¼, ¼) and at the film's own fixed lattice. r²SCAN found the structures, with the middle of a smooth cutoff at 330 eV in the searches and then at 540 eV. HSE06, DD-PBE0 and HISS are single points at those structures, at 510 eV. DD-PBE0 has 1/ε∞ = 0.337 of exact exchange, by the film's calculated ε∞, and HISS is a double range-separated hybrid. An even number of electrons was relaxed without spin, and then tested for a lower magnetic state in r²SCAN, but in the hybrids only at saddles with a narrow gap. \"HSE06, relaxed\" is no single point, but has each structure converged again in HSE06. At each charge DFT relaxed starting structures about the site, and for a full shell that stayed there a learned potential proposed more. The lowest form at the site was taken, which needn't be the lowest in the cell. Where hops were searched, it then settled, step by step, into any lower minimum that it reaches with its electrons kept, either over less than 0.2 eV or, if that minimum is no hop away, by a way no higher than its lowest hop. Values are for the settled form unless they say otherwise. A vacancy lies at that O site of the perfect film which is left over when all O are matched to those by the least movement, so it can move while trapped electrons stay on some of the same metals. An ionised one often settles at another site, and its main level then includes that move. Annealing, which wasn't done, would let an ionised one find lower sites and the glass close up further about it, and so raise its levels. A hop moves an O or H by over 1.5 Å to another site, or changes what an H is bonded to. It keeps any trapped electrons at every minimum and saddle on its way, and in r²SCAN has a barrier back of at least 0.15 eV. Its barrier is r²SCAN's highest saddle over the start, with no zero-point energy or correction for images. Where it has several, those within 0.1 eV of that one were tested too, and some lower ones, as where its prefactor is large. Its rate adds the waiting time over any of them that lengthens the wait by a quarter or more in some method. An untested one may still be the slowest. A rate is along that one way, and counts no time in any minimum but the start. A hop's end may fall further. A single hop may be undone, so these aren't the activation energies of diffusion. Climbing-image nudged elastic bands (NEBs) ran towards the likeliest neighbouring minima. A saddle was sought at each hump, and any that converged was relaxed down both sides, until saddles, or NEBs with no hump, joined the two ends, or a few rounds had run. The lowest hops found are given, with each sort of end in turn. Rates are from harmonic transition-state theory with quantum modes and no thermal expansion, times Skodje and Truhlar's tunnelling factor for a parabolic barrier. A prefactor is one saddle's rate divided by exp(−barrier/kT), so it includes the zero-point energy, which the barrier leaves out. Every method's rate has r²SCAN's prefactor, in which any other mode within 15 cm⁻¹ of zero counts as 15. The modes are the whole cell's, at the lower cutoff. Structures and charges are r²SCAN's. In, Ga and Zn count as bonded to O within 2.65, 2.35 and 2.5 Å, and to H within 2.45, 2.2 and 2.25. A bond to O is broken or made if it passes that by 0.15 Å on both sides. Coordinates are in Å from the O, the vacant site, the H or the middle of two H.", "film's_making": "The film is modelled by 8 cubic, periodic and stoichiometric cells of 168 atoms, with no surface and no hydrogen of their own. A learned potential cooled each from a melt, at 10 K/ps from 1,900 to 700 K, in a swollen box that it then released, which left it less dense, with wider voids. r²SCAN relaxed the cells to zero pressure, though a cube keeps a shear stress of about 1 GPa, and aged them: it put a vacancy (neutral, and +2) or a proton at each O, or a hydride beside each metal atom, relaxed, undid that and relaxed again, and kept any form that was over 0.04 eV lower with no O–O or metal–metal bond. A wider search can still find lower ones. A sputtered or ALD film isn't made so, and its structure may differ.", "known_errors": "At 34 sites r²SCAN's search was repeated with twice the effort and another seed. Of their 50 lowest barriers, 37 stayed within 0.05 eV. The rest moved by a median of 24%, and three several-fold, mostly as the defect began in another form. At the full cutoff and with opposite finite differences, 12 hops' r²SCAN prefactors moved by 0.08 of a decade (root mean square; 20%), but the harmonic approximation itself wasn't tested. Converged again in cells eight times as large, in r²SCAN at the lower cutoff, 61 barriers moved by 0.10 eV (root mean square; 12% of their mean), and most where the defect rearranges the film widely. Nine more had saddles whose filled level lay over r²SCAN's conduction edge or within 0.3 eV of it, and at least four of those ionised. Even with their electrons kept at the defect, the nine fell by 25% on average (17% in HSE06 at those structures), and two by over 75%. At the same structures, 31 r²SCAN barriers differed in VASP by 0.05 eV (root mean square; 6%). Against the RPA at the same structures, 36 barriers of defects with H were on average 12% lower in r²SCAN, and 7 to 8% in HSE06 and DD-PBE0, while HISS's scattered by 12%. For 24 of bare vacancies, the root mean square difference was 5% in HSE06 and DD-PBE0, 10% in r²SCAN and 14% in HISS. ", "lab_check": "We found no measured barrier or rate that is known to be this defect's, so these values are unchecked. Models of films' anneals and transistors' drift that were built on like calculations have missed their tests against measurements.", "cell": {"atoms": "In24 Ga24 Zn24 O96", "side_Å": 13.74, "film's_density_g/cm³": 4.75}, "site": "cell 7, site 149 (InGaZn), an O that was chosen at random, apart from its cell's others", "charges": [{"charge": "+2", "start": {"vacant_O_site_in_the_perfect_film": {"its_metals_(and_how_many_O_each_has)": "Ga at 1.86 Å (4 O), Zn at 1.96 Å (4 O), In at 2.02 Å (4 O)", "Bader_charge_e": -1.29, "electron's_potential_energy_over_the_mean_at_O_eV": -0.36}}, "search": "9 relaxations at neighbouring places, 21 NEBs and 24 saddles", "hops": [{"hop": "the vacancy moves", "saddles_on_the_way": 2, "film's_change": {"furthest_move": "O by 2.83 Å", "move_over_0.5_Å": "6 O, 1 Ga, 1 In and 2 Zn", "bonds_broken": "3 In–O, 1 Ga–O and 1 Zn–O", "bonds_made": "1 In–O and 1 Zn–O"}, "saddle": {"its_unstable_mode_moves_most": "O", "moving_O's_metals": "Ga at 1.75 Å (3 O), In at 2.25 Å (5 O), Zn at 2.49 Å (4 O)", "atoms_within_3.5_Å_of_the_moving_O_xyz": "O 0.00 0.00 0.00; Ga -1.04 1.16 -0.79; In 0.52 1.13 1.88; Zn -1.50 -1.42 1.39; O -1.29 0.19 2.29; Zn 2.67 1.14 -0.40; O 2.52 0.84 1.42; O -0.89 1.86 -2.44; O -2.26 2.32 -0.19", "imaginary_wavenumber_cm⁻¹": 116}, "end": {"metals_about_the_emptied_site": "InGaZn2"}, "end_over_the_start_eV": {"r²SCAN": -0.43, "HSE06": -0.62, "DD-PBE0": -0.63, "HISS": -0.66, "HSE06, relaxed": -0.62}, "barrier_eV": {"r²SCAN": 0.74, "HSE06": 0.7, "DD-PBE0": 0.79, "HISS": 0.85, "HSE06, relaxed": 0.71}, "barrier's_range_across_methods": {"eV": 0.15, "percent_of_their_mean": 20}, "zero-point_change_eV": -0.04, "rates": {"100 °C": {"prefactor_THz": 37.0, "log10_of_the_rate_per_second": {"r²SCAN": 3.6, "HSE06": 4.1, "DD-PBE0": 2.8, "HISS": 2.0, "HSE06, relaxed": 4.0}, "range_in_decades": 2.0}, "250 °C": {"prefactor_THz": 33.0, "log10_of_the_rate_per_second": {"r²SCAN": 6.4, "HSE06": 6.7, "DD-PBE0": 5.9, "HISS": 5.3, "HSE06, relaxed": 6.7}, "range_in_decades": 1.5}, "400 °C": {"prefactor_THz": 32.0, "log10_of_the_rate_per_second": {"r²SCAN": 8.0, "HSE06": 8.2, "DD-PBE0": 7.6, "HISS": 7.1, "HSE06, relaxed": 8.2}, "range_in_decades": 1.1}}}, {"hop": "the vacancy moves", "saddles_on_the_way": 3, "film's_change": {"furthest_move": "O by 3.07 Å", "move_over_0.5_Å": "8 O, 1 Ga, 3 In and 3 Zn", "bonds_broken": "4 In–O, 2 Ga–O and 3 Zn–O", "bonds_made": "1 In–O, 1 Ga–O and 5 Zn–O"}, "saddle": {"its_unstable_mode_moves_most": "O", "moving_O's_metals": "In at 2.09 Å (5 O), Ga at 2.15 Å (5 O), In at 2.34 Å (6 O), In at 2.64 Å (6 O)", "atoms_within_3.5_Å_of_the_moving_O_xyz": "O 0.00 0.00 0.00; In 0.27 -2.01 0.52; Ga -1.75 -0.56 -1.12; In 0.05 2.05 -1.14; O -2.07 1.25 -1.01; In 1.40 -0.71 -2.13; O -1.97 -1.84 0.18; Ga -0.13 1.85 2.00; O 1.91 1.22 -1.54; O -0.64 -1.21 -2.52; O 2.30 -1.68 -0.40; O -0.25 3.03 0.66", "imaginary_wavenumber_cm⁻¹": 145}, "end": {"metals_about_the_emptied_site": "In3Ga"}, "end_over_the_start_eV": {"r²SCAN": -1.3, "HSE06": -1.49, "DD-PBE0": -1.51, "HISS": -1.56, "HSE06, relaxed": -1.5}, "barrier_eV": {"r²SCAN": 0.74, "HSE06": 0.8, "DD-PBE0": 0.9, "HISS": 0.95, "HSE06, relaxed": 0.8}, "barrier's_range_across_methods": {"eV": 0.2, "percent_of_their_mean": 24}, "zero-point_change_eV": -0.05, "other_saddles_that_slow_it": [{"over_r²SCAN's_highest_eV": {"r²SCAN": -0.11, "HSE06": -0.1, "DD-PBE0": -0.11, "HISS": -0.11}, "imaginary_wavenumber_cm⁻¹": 77, "zero-point_change_eV": -0.04, "prefactor_THz": {"100 °C": 21.0, "250 °C": 19.0, "400 °C": 18.0}}], "rates": {"100 °C": {"prefactor_THz": 190.0, "log10_of_the_rate_per_second": {"r²SCAN": 4.2, "HSE06": 3.4, "DD-PBE0": 2.0, "HISS": 1.4, "HSE06, relaxed": 3.4}, "range_in_decades": 2.8}, "250 °C": {"prefactor_THz": 170.0, "log10_of_the_rate_per_second": {"r²SCAN": 6.8, "HSE06": 6.3, "DD-PBE0": 5.3, "HISS": 4.9, "HSE06, relaxed": 6.3}, "range_in_decades": 2.0}, "400 °C": {"prefactor_THz": 160.0, "log10_of_the_rate_per_second": {"r²SCAN": 8.3, "HSE06": 7.8, "DD-PBE0": 7.1, "HISS": 6.7, "HSE06, relaxed": 7.8}, "range_in_decades": 1.5}}, "notes": ["Its rates count the other saddle given too, while the barrier and the prefactor beside them are those of r²SCAN's highest alone. A height over it is from single points at both saddles, as the search left them, with spin tested only at a narrow gap. Relaxed HSE06 takes HSE06's."]}, {"hop": "the vacancy moves", "saddles_on_the_way": 4, "film's_change": {"furthest_move": "O by 2.67 Å", "move_over_0.5_Å": "8 O, 2 Ga, 3 In and 3 Zn", "bonds_broken": "3 In–O and 2 Ga–O", "bonds_made": "1 In–O and 2 Ga–O"}, "saddle": {"its_unstable_mode_moves_most": "O", "moving_O's_metals": "Ga at 1.80 Å (4 O), Zn at 1.81 Å (3 O)", "atoms_within_3.5_Å_of_the_moving_O_xyz": "O 0.00 0.00 0.00; Ga -0.13 1.73 -0.48; Zn -0.90 -1.06 1.16; O 1.43 2.63 0.14; O -0.17 2.34 -2.22; O -1.46 2.90 0.11; In 0.08 -2.30 -2.46; O -0.23 -2.56 2.25", "imaginary_wavenumber_cm⁻¹": 47}, "end": {"metals_about_the_emptied_site": "InGaZn"}, "end_over_the_start_eV": {"r²SCAN": 0.07, "HSE06": -0.24, "DD-PBE0": -0.31, "HISS": -0.36, "HSE06, relaxed": -0.23}, "barrier_eV": {"r²SCAN": 0.92, "HSE06": 0.75, "DD-PBE0": 0.77, "HISS": 0.82, "HSE06, relaxed": 0.75}, "barrier's_range_across_methods": {"eV": 0.17, "percent_of_their_mean": 21}, "zero-point_change_eV": -0.01, "rates": {"100 °C": {"prefactor_THz": 28.0, "log10_of_the_rate_per_second": {"r²SCAN": 1.0, "HSE06": 3.3, "DD-PBE0": 3.1, "HISS": 2.3, "HSE06, relaxed": 3.3}, "range_in_decades": 2.3}, "250 °C": {"prefactor_THz": 31.0, "log10_of_the_rate_per_second": {"r²SCAN": 4.6, "HSE06": 6.3, "DD-PBE0": 6.1, "HISS": 5.6, "HSE06, relaxed": 6.2}, "range_in_decades": 1.6}, "400 °C": {"prefactor_THz": 32.0, "log10_of_the_rate_per_second": {"r²SCAN": 6.6, "HSE06": 7.9, "DD-PBE0": 7.8, "HISS": 7.3, "HSE06, relaxed": 7.9}, "range_in_decades": 1.3}}}]}, {"charge": "0", "start": {"vacant_O_site_in_the_perfect_film": {"its_metals_(and_how_many_O_each_has)": "Ga at 1.86 Å (4 O), Zn at 1.96 Å (4 O), In at 2.02 Å (4 O)", "Bader_charge_e": -1.29, "electron's_potential_energy_over_the_mean_at_O_eV": -0.36}, "trapped_electrons": {"of_the_highest_filled_level": "In with 3 O has 10% (and gains 0.78 e), Zn with 3 O has 5% (and gains 0.22 e), Ga with 3 O has 4% (and gains 0.33 e)", "closest_of_those_metals": "In–Zn at 2.79 Å, against 3.33 in the perfect film"}}, "search": "10 relaxations at neighbouring places, 15 NEBs and 19 saddles", "ionising": "It can give electrons to the conduction band. In r²SCAN the lowest such way found has its top 1.64 eV over the start. That is only an upper bound, and has no rate, since the band lies well over its true edge at this k-point.", "hops": [{"hop": "the vacancy moves", "saddles_on_the_way": 3, "at_the_highest": "a rearrangement on the way", "film's_change": {"furthest_move": "O by 3.01 Å", "move_over_0.5_Å": "2 O and 1 In", "bonds_broken": "2 In–O and 1 Ga–O", "bonds_made": "1 Ga–O and 1 Zn–O"}, "saddle": {"its_unstable_mode_moves_most": "O", "moving_O's_metals": "Ga at 1.82 Å (4 O), In at 2.11 Å (3 O)", "atoms_within_3.5_Å_of_the_moving_O_xyz": "O 0.00 0.00 0.00; Ga 1.20 1.35 0.19; In 0.75 -1.96 -0.22; Ga -1.82 0.62 -1.92; O -2.66 -0.76 -0.98; Zn 0.78 -1.43 2.46; O 0.23 2.83 0.83; O 1.43 2.12 -1.51; O -0.35 0.16 -3.01; O -1.87 2.23 -1.06; O -0.54 -2.51 -1.87; O 2.85 1.24 0.87; In -1.72 2.45 1.26; Zn -0.17 3.15 -1.18; O -2.80 0.77 1.72; O 1.26 0.23 3.22", "imaginary_wavenumber_cm⁻¹": 123}, "end": {"trapped_electrons": {"of_the_highest_filled_level": "In with 3 O has 29% (and gains 0.81 e), In with 5 O has 9% (and gains 0.24 e)", "closest_of_those_metals": "In–In at 2.94 Å, against 3.65 in the perfect film"}, "metals_about_the_emptied_site": "In3Ga"}, "end_over_the_start_eV": {"r²SCAN": -0.95, "HSE06": -1.02, "DD-PBE0": -1.04, "HISS": -1.03, "HSE06, relaxed": -1.02}, "barrier_eV": {"r²SCAN": 1.06, "HSE06": 1.29, "DD-PBE0": 1.44, "HISS": 1.56, "HSE06, relaxed": 1.26}, "barrier's_range_across_methods": {"eV": 0.5, "percent_of_their_mean": 38}, "zero-point_change_eV": -0.06, "other_saddles_that_slow_it": [{"over_r²SCAN's_highest_eV": {"r²SCAN": -0.19, "HSE06": -0.26, "DD-PBE0": -0.32, "HISS": -0.36}, "imaginary_wavenumber_cm⁻¹": 99, "zero-point_change_eV": -0.03, "prefactor_THz": {"100 °C": 7.4, "250 °C": 6.4, "400 °C": 6.1}}], "rates": {"100 °C": {"prefactor_THz": 160.0, "log10_of_the_rate_per_second": {"HSE06": -3.2, "DD-PBE0": -5.3, "HISS": -6.9, "HSE06, relaxed": -2.9}, "range_in_decades": 4.0}, "250 °C": {"prefactor_THz": 130.0, "log10_of_the_rate_per_second": {"HSE06": 1.7, "DD-PBE0": 0.2, "HISS": -0.9, "HSE06, relaxed": 1.9}, "range_in_decades": 2.8}, "400 °C": {"prefactor_THz": 120.0, "log10_of_the_rate_per_second": {"HSE06": 4.4, "DD-PBE0": 3.2, "HISS": 2.4, "HSE06, relaxed": 4.5}, "range_in_decades": 2.1}}, "notes": ["At the saddle, in r²SCAN, the highest filled level lies over the conduction edge or within 0.3 eV of it, so in a larger cell the band may take its electrons.", "Its rates count the other saddle given too, while the barrier and the prefactor beside them are those of r²SCAN's highest alone. A height over it is from single points at both saddles, as the search left them, with spin tested only at a narrow gap. Relaxed HSE06 takes HSE06's."]}]}], "note_on_the_runs": "A run of rough relaxations has up to four, with the time of all and the steps of the longest.", "run_times": ["rough r²SCAN relaxations of a search, in our DFT code, 6 runs (167 atoms): 151 to 625 s each on 8 vCPUs (AMD EPYC).", "rough r²SCAN bands, with their saddles and descents, in our DFT code, 36 runs (167 atoms): 165 to 2,580 s each on 8 vCPUs (AMD EPYC, Intel Xeon).", "r²SCAN saddle search and single point, in our DFT code, 5 runs (167 atoms): 336 to 637 s each on 8 vCPUs (AMD EPYC).", "single points in HSE06, DD-PBE0, HISS, with the search for lower states, in our DFT code, 7 runs (167 atoms): 40 to 111 s each on one H200.", "HSE06 saddle search and single point, in our DFT code, 4 runs (167 atoms): 36 to 44 s each on one H200.", "r²SCAN relaxation and single point, in our DFT code, 4 runs (167 atoms): 257 to 338 s each on 8 vCPUs (AMD EPYC).", "HSE06 relaxation and single point, in our DFT code, 4 runs (167 atoms): 21 to 28 s each on one H200.", "the whole cell's rough r²SCAN force constants, by finite differences, in our DFT code, 6 runs (167 atoms): 208 to 232 s each on one H200.", "single points in HSE06, DD-PBE0, HISS, with the search for lower states, in our DFT code (167 atoms): 58 s on one H100.", "the whole cell's rough r²SCAN force constants, by finite differences, in our DFT code, 2 runs (167 atoms): 190 to 199 s each on one H100.", "single points in r²SCAN, HSE06, DD-PBE0, HISS, with the search for lower states, in our DFT code, 6 runs (167 atoms): 42 to 125 s each on one H100."]}